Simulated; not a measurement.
{"formula": "InCr3S5", "space_group": "C2/m", "property": "altermagnetism and spin splitting", "method": {"name": "r²SCAN", "program": "dft", "known_error": "Its classing of a given order agreed with a second analysis for all 137 antiferromagnets in our tests, so it is as sure as the calculated order and structure."}, "notes": ["These values belong to the calculated collinear order, which may well not be the real one, and another order would have others.", "The remaining notes are on the crystal's structure and ground state.", "r²SCAN can choose the wrong magnetic order, or give one to a crystal that really has none."], "caution": "The crystal's structure or ground state is in some doubt; see the notes after the results.", "structure": {"cell": {"a": 19.38, "b": 3.485, "c": 12.017, "beta": 121.88}, "sites": [["In", "4i", 0.2283, 0, 0.3116], ["Cr", "2a", 0, 0, 0], ["Cr", "2c", 0, 0, 0.5], ["Cr", "4i", 0.3362, 0, 0.1127], ["Cr", "4i", 0.4869, 0, 0.728], ["S", "4i", 0.0768, 0, 0.8939], ["S", "4i", 0.0899, 0, 0.4158], ["S", "4i", 0.2456, 0, 0.8821], ["S", "4i", 0.4195, 0, 0.8466], ["S", "4i", 0.4219, 0, 0.3503]], "relaxed_in": "r²SCAN", "starting_structure": "a guess, made by putting other elements into another crystal's structure, and relaxing or resizing it with learned potentials"}, "values": {"is_altermagnet": false, "largest_spin_moment_within_a_sphere_μB": 2.76}, "ground_state": {"method": "r²SCAN", "program": "dft", "energy_above_hull_meV_per_atom": 2, "magnetic_order": "antiferromagnetic"}, "notes_on_the_results": {"notes": ["In the calculated order, spins are opposed in all of the Cr3–Cr4 pairs at 2.91 Å and in half of the Cr2–Cr4 pairs at 3.37 Å. An element's sites are numbered as they come in the structure. The real crystal's pattern can be another.", "It isn't an altermagnet, since a translation takes one spin's atoms to the other's, which makes the two spins' bands the same at every k-point. None of the orders that were searched is one.", "The remaining notes are on the crystal's structure and ground state.", "In its magnetic order, a distortion shifts atoms by up to 0.04 Å, which is averaged out in the structure that is given.", "Without a U, the gap in r²SCAN of a compound with moments on an open d shell can be several times too narrow."]}}